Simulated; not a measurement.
{"material": "Fd-3m SrPd₂(111) on P-3m1 Ag₂BaS₂(0001)", "family": "metals on semiconductors and insulators", "design": {"substrate": "Ag2BaS2", "film": "SrPd2", "fit": 1}, "method": "One abrupt interface between two stoichiometric slabs in vacuum, at 0 K, with the film strained to the substrate. Indices are on the axes of each space group's standard setting. Each crystal was relaxed beforehand in r²SCAN+rVV10 in VASP. The learned potential PET-MAD ranked its faces and endings, and with D3 chose the arrangement, and but for magnetic metals and some other magnets set the film's thinning and inner displacements and each slab's far face, which DFT holds as they are. r²SCAN+rVV10 in our DFT code (PAW, 480 eV, dipole correction) relaxed up to 6 Å on each side of the interface, and the same atoms of each slab alone, for up to three pairs of endings. The values are those of the pair with the highest work of separation less the cost of its two cuts, which is the potential's less what the bare slabs gain in DFT. Band edges are those of the unstrained bulk crystals in HSE06, plus any spin–orbit shift from r²SCAN in VASP, lined up by the atoms' potentials in each slab's middle, and followed to the interface along any field there.", "check_against_measurements": {"summary": "The barriers were compared with published measurements on 249 pairs, whatever face was measured and with a pair's two barriers related by its measured gap, and were 0.45 eV off for electrons and 0.53 for holes (root mean square), with the largest misses on wide gaps. Their differences between two substrates under one metal beat predicting none, though for electrons only narrowly without the gaps of over 5 eV, but those between two metals on one substrate didn't: they were 0.44 eV off against 0.38, though 70% of those measured at 0.2 eV or more had the right sign. The works were compared with those of 62 pairs, mostly from liquid drops on ceramics or glass and then raised by 28% (the median by which the solid metals' calculated surface energies exceed their liquids' measured surface tensions), and were 0.76 J/m² too high on average, most of all on nitrides, SiC and diamond, and their differences were worse than predicting none (1.04 against 0.54 J/m²). The dipole is unchecked. Where two metals' barriers were calculated to differ by 0.65 eV or more, the measured difference was typically a third of that, so a ranking of metals is the calculation's, and may not hold in real contacts. The 25 electron barriers that were calculated at 0.6 eV or less, with 1.5 eV or more for holes, were 0.5 eV too low on average. About a fifth of the library was added after this comparison: most of its magnets, ordered alloys and semimetals, every crystal of over 24 atoms, and those with Pr, Nd or a noble gas. Eleven electron barriers with those metals, seven of them Cr's, were then 0.77 eV off, or 0.43 without Cr on BN, which was 2.2 eV too low. Three more were stopped unfinished.", "properties": {"electron barrier": {"bar": "missed, with an error in a change of substrate of 0.63 eV, against a bar of 0.40 and 1.31 for predicting no change", "least_change_taken_as_resolved": "0.65 eV"}, "hole barrier": {"bar": "missed, with an error in a change of substrate of 0.80 eV, against a bar of 0.40 and 1.71 for predicting no change", "least_change_taken_as_resolved": "0.8 eV"}}, "failed": {"a barrier's change between two metals on one substrate": "an error of 0.44 eV, against a bar of 0.40 and 0.38 for predicting no change", "work of separation": "an error in a change of 1.04 J/m², against a bar of 0.45 and 0.54 for predicting no change"}}, "known_limit": "Against measurements of liquid metals on crystals with a gap, this method's works of separation did worse than predicting no change. They are those of ideal, clean faces, and can be many times the measured ones, above all on diamond, SiC and nitrides.", "warnings": ["Nothing tests how far the two crystals would react in time, or whether this interface could be grown. Other faces, endings or oxygen contents can give very different values."], "caution": "Some of these results are doubtful; see the notes after them.", "substrate": {"formula": "Ag2BaS2", "space_group": "P-3m1", "lattice_lengths_A": [4.353, 4.353, 7.203], "face": "(0001)", "cells_in_the_ending": 1, "outer_planes_before_relaxing": "Ag, S at 0.9 Å, Ba at 2.7 Å", "on_the_relaxed_bare_face": "each element's outermost atom lies at a depth of 0.0 Å for Ag, 0.5 Å for S and 2.4 Å for Ba", "hse06_gap_eV": 1.99, "r2scan_rvv10_gap_without_spin_orbit_coupling_eV": 1.36, "spin_orbit_coupling_included": true, "bare_ionisation_energy_eV": 5.6, "bare_electron_affinity_eV": 3.61}, "film": {"formula": "SrPd2", "space_group": "Fd-3m", "lattice_lengths_A": [7.834, 7.834, 7.834], "face": "(111)", "cells_in_the_ending": 1, "outer_planes_before_relaxing": "Sr, Pd₃ at 1.7 Å", "on_the_relaxed_bare_face": "each element's outermost atom lies at a depth of 0.0 Å for Sr and 1.5 Å for Pd", "note": "The lattice lengths are the unstrained crystal's, and the bare levels the strained film's.", "bare_work_function_eV": 1.95}, "fit": "4 cells of SrPd₂(111) on 7 of Ag₂BaS₂(0001), with [1-10] along [5-4-10], in 114.8 Å² and 212 atoms; the film is strained by +4.0% and +4.0% in the plane and −3.2% along its normal", "values": {"electron_barrier_eV": 0.26, "hole_barrier_eV": 1.72, "work_of_separation_J_per_m2": 2.1, "shortest_distance_across_A": 2.6, "interface_dipole_eV": -1.93}, "standard_errors": {}, "definitions": {"electron_barrier_eV": "The substrate's conduction edge less the Fermi level.", "hole_barrier_eV": "The Fermi level less the substrate's valence edge.", "work_of_separation_J_per_m2": "The energy to part the interface into two relaxed slabs, with the film still strained.", "shortest_distance_across_A": "The shortest distance between an atom of the substrate and one of the film.", "interface_dipole_eV": "How far joining raises the film's levels against the substrate's, from where a common vacuum level puts them."}, "search": ["the learned potential PET-MAD, with D3's dispersion, relaxed 32 placings of 2 pairs of endings, and has a work of separation of 2.07 J/m² for this one", "Ag₂BaS₂ ends, before relaxing and in one cell of its face, in Ag, S at 0.9 Å, Ba at 2.7 Å", "SrPd₂ ends, before relaxing and in one cell of its face, in Sr, Pd₃ at 1.7 Å"], "other_endings": ["in the same DFT with SrPd₂ ending in Pd, Sr at 0.6 Å, Pd₃ at 2.3 Å, which ranks 0.13 J/m² behind: electron barrier 0.13 eV, hole barrier 1.86 eV, dipole −0.93 eV and work of separation 1.97 J/m², with a bare work function of 2.81 eV for SrPd₂ and Pd–S nearest across (its joined cell's furthest atom, of Ag, moved 2.55 Å; less sure, for charge in r²SCAN's own bands, a rearranged joined cell and the start of a reaction or of mixing)"], "bonding": "shortest distance across 2.60 Å (Pd–Ag, the film's atom first); contacts within 1.17 times their covalent radii and 0.7 Å of both atoms' shortest: Pd–Ag 18.3 per nm² at 2.60–2.86 Å, Sr–S 10.4 per nm² at 2.85–3.35 Å, Sr–Ag 7.8 per nm² at 3.06–3.27 Å", "structure": {"cell_A": [[-2.176, 11.308, 0.0], [-8.705, -7.539, 0.0], [0.0, 0.0, 53.76]], "symbols": "Ag S Ba S Ag Ag S Ba S Ag Ag S Ba S Ag Ag S Ba S Ag Ag S Ba S Ag Ag S Ba S Ag Ag S Ba S Ag Ag S Ba S Ag Ag S Ba S Ag Ag S Ba S Ag Ag S Ba S Ag Ag S Ba S Ag Ag S Ba S Ag Ag S Ba S Ag Ag S Ba S Ag Ag S Ba S Ag Ag S Ba S Ag Ag S Ba S Ag Ag S Ba S Ag Ag S Ba S Ag Ag S Ba S Ag Ag S Ba S Ag Ag S Ba S Ag Ag S Ba S Ag Ag S Ba S Ag Ag S Ba S Ag Ag S Ba S Ag Ag S Ba S Ag Pd Sr Pd Pd Pd Sr Pd Sr Pd Pd Pd Sr Pd Sr Pd Pd Pd Sr Pd Sr Pd Pd Pd Sr Pd Sr Pd Pd Pd Sr Pd Sr Pd Pd Pd Sr Pd Sr Pd Pd Pd Sr Pd Sr Pd Pd Pd Sr Pd Sr Pd Pd Pd Sr Pd Sr Pd Pd Pd Sr Pd Sr Pd Pd Pd Sr Pd Sr Pd Pd Pd Sr", "substrate_atoms": 140, "positions_from_the_learned_potential_A": [[-4.35, -2.51, 6.62], [-6.53, -1.26, 7.09], [-6.53, -3.77, 9.02], [-4.35, -2.51, 10.87], [-6.53, -1.26, 11.75], [-4.35, -2.51, 13.53], [-6.53, -1.26, 14.4], [-6.53, -3.77, 16.24], [-4.35, -2.51, 18.09], [-6.53, -1.26, 18.95], [-4.35, -2.51, 20.73], [-6.53, -1.26, 21.6], [-6.53, -3.77, 23.45], [-4.35, -2.51, 25.29], [-6.53, -1.26, 26.16], [-4.35, -2.51, 27.94], [-6.52, -1.26, 28.82], [-6.5, -3.81, 30.64], [-4.43, -2.58, 32.5], [-6.39, -2.55, 34.25], [-6.53, 1.26, 6.62], [-8.7, 2.51, 7.09], [-8.7, 0.0, 9.02], [-6.53, 1.26, 10.87], [-8.71, 2.51, 11.75], [-6.53, 1.26, 13.53], [-8.71, 2.51, 14.4], [-8.71, 0.0, 16.24], [-6.53, 1.26, 18.09], [-8.71, 2.51, 18.95], [-6.53, 1.26, 20.73], [-8.71, 2.51, 21.6], [-8.71, 0.0, 23.45], [-6.53, 1.26, 25.29], [-8.71, 2.51, 26.16], [-6.53, 1.26, 27.94], [-8.71, 2.52, 28.82], [-8.7, 0.0, 30.58], [-6.59, 1.38, 32.55], [-7.61, 3.34, 34.25], [-2.17, 1.26, 6.62], [-4.35, 2.51, 7.09], [-4.35, 0.0, 9.02], [-2.17, 1.26, 10.87], [-4.35, 2.51, 11.75], [-2.18, 1.26, 13.53], [-4.35, 2.51, 14.4], [-4.35, 0.0, 16.24], [-2.18, 1.26, 18.09], [-4.35, 2.51, 18.95], [-2.18, 1.26, 20.73], [-4.35, 2.51, 21.6], [-4.35, 0.0, 23.45], [-2.18, 1.26, 25.29], [-4.35, 2.51, 26.16], [-2.18, 1.26, 27.94], [-4.33, 2.51, 28.83], [-4.38, 0.01, 30.7], [-2.16, 1.26, 32.6], [-5.5, 0.15, 34.38], [-4.35, 5.02, 6.62], [-6.53, 6.28, 7.09], [-6.53, 3.77, 9.02], [-4.35, 5.02, 10.87], [-6.53, 6.28, 11.75], [-4.35, 5.03, 13.53], [-6.53, 6.28, 14.4], [-6.53, 3.77, 16.24], [-4.35, 5.03, 18.09], [-6.53, 6.28, 18.95], [-4.35, 5.03, 20.73], [-6.53, 6.28, 21.6], [-6.53, 3.77, 23.45], [-4.35, 5.03, 25.29], [-6.53, 6.28, 26.16], [-4.35, 5.03, 27.94], [-6.52, 6.28, 28.78], [-6.51, 3.81, 30.64], [-4.36, 5.13, 32.49], [-6.52, 6.34, 34.13], [-8.7, 5.02, 6.62], [-8.7, -5.03, 7.09], [-10.88, 3.77, 9.02], [-8.7, 5.02, 10.87], [-8.71, -5.03, 11.75], [-8.71, 5.03, 13.53], [-8.71, -5.03, 14.4], [0.0, 0.0, 16.24], [-8.71, 5.03, 18.09], [-8.71, -5.03, 18.95], [-8.71, 5.03, 20.73], [-8.71, -5.03, 21.6], [0.0, 0.0, 23.45], [-8.71, 5.03, 25.29], [-8.71, -5.03, 26.16], [-8.71, 5.03, 27.94], [-8.71, -5.04, 28.83], [-2.18, 11.28, 30.69], [-8.62, 4.98, 32.48], [-1.51, 4.73, 34.36], [-8.7, -2.51, 6.62], [-2.17, 6.28, 7.09], [-2.17, 3.77, 9.02], [-8.7, -2.51, 10.87], [-2.18, 6.28, 11.75], [-8.71, -2.51, 13.53], [-2.18, 6.28, 14.4], [-2.18, 3.77, 16.24], [-8.71, -2.51, 18.09], [-2.18, 6.28, 18.95], [-8.71, -2.51, 20.73], [-2.18, 6.28, 21.6], [-2.18, 3.77, 23.45], [-8.71, -2.51, 25.29], [-2.18, 6.28, 26.16], [-8.71, -2.51, 27.94], [-2.18, 6.28, 28.82], [-2.15, 3.79, 30.69], [-8.57, -2.51, 32.55], [-3.4, 6.85, 34.25], [-2.17, 8.79, 6.62], [-2.17, -1.26, 7.09], [-4.35, 7.54, 9.02], [-2.17, 8.79, 10.87], [-2.18, -1.26, 11.75], [-2.18, 8.8, 13.53], [-2.18, -1.26, 14.4], [-4.35, 7.54, 16.24], [-2.18, 8.8, 18.09], [-2.18, -1.26, 18.95], [-2.18, 8.8, 20.73], [-2.18, -1.26, 21.6], [-4.35, 7.54, 23.45], [-2.18, 8.8, 25.29], [-2.18, -1.26, 26.16], [-2.18, 8.8, 27.94], [-2.19, -1.24, 28.83], [-4.39, 7.54, 30.64], [-2.23, 8.7, 32.56], [-10.41, 2.78, 34.35], [-7.61, 3.19, 47.14], [-6.52, 6.33, 46.88], [-3.27, 2.58, 45.07], [-5.96, 3.51, 45.07], [-3.81, 5.37, 45.07], [-6.52, 6.33, 43.45], [-4.35, 3.82, 42.92], [-7.61, 3.19, 42.44], [-5.43, 5.08, 40.76], [-8.16, 6.02, 40.76], [-4.89, 2.25, 40.76], [-7.55, 3.2, 39.15], [-6.52, 6.33, 38.63], [-4.36, 3.87, 37.84], [-5.47, -3.79, 36.47], [-4.93, 6.72, 36.47], [-7.0, 4.77, 36.47], [-4.18, 2.9, 34.25], [-6.52, -2.46, 47.14], [-5.43, 0.67, 46.88], [-4.35, 8.23, 45.07], [-4.87, -2.15, 45.07], [-2.72, -0.28, 45.07], [-5.43, 0.68, 43.45], [-3.26, -1.84, 42.92], [-6.52, -2.47, 42.44], [-4.34, -0.58, 40.76], [-7.07, 0.37, 40.76], [-5.98, 7.9, 40.76], [-6.55, -2.53, 39.16], [-5.45, 0.68, 38.61], [-3.28, -1.86, 37.88], [-6.49, 1.89, 36.4], [-3.76, 0.86, 36.46], [-6.07, -1.03, 36.62], [-2.59, -1.31, 34.27], [-3.26, 6.96, 47.14], [-2.17, 10.1, 46.88], [-7.62, -1.19, 45.07], [-1.6, 7.28, 45.07], [-8.16, 1.6, 45.07], [-2.17, 10.1, 43.45], [-8.7, 0.05, 42.92], [-3.26, 6.96, 42.44], [-9.79, 1.31, 40.76], [-3.8, 9.79, 40.76], [-9.24, -1.52, 40.76], [-3.3, 7.01, 39.15], [-2.17, 10.09, 38.61], [-8.7, 0.05, 38.03], [-1.01, 0.14, 36.46], [-9.1, 2.86, 36.6], [-2.69, 8.57, 36.4], [-8.71, 0.04, 34.48], [-2.17, 1.31, 47.14], [-1.08, 4.44, 46.88], [-8.71, 4.47, 45.07], [-0.52, 1.62, 45.07], [-7.07, -4.05, 45.07], [-1.08, 4.44, 43.45], [-7.61, -5.6, 42.92], [-2.17, 1.3, 42.44], [-8.7, -4.35, 40.76], [-2.72, 4.13, 40.76], [-10.33, 4.13, 40.76], [-2.18, 1.32, 39.15], [-1.07, 4.45, 38.61], [-7.59, -5.62, 37.87], [-2.23, 5.84, 36.6], [-8.21, -2.79, 36.4], [-1.75, 2.88, 36.46], [-8.43, -5.31, 34.26]], "relaxed_positions_A": [[-4.35, -2.51, 6.62], [-6.53, -1.26, 7.09], [-6.53, -3.77, 9.02], [-4.35, -2.51, 10.87], [-6.53, -1.26, 11.75], [-4.35, -2.51, 13.53], [-6.53, -1.26, 14.4], [-6.53, -3.77, 16.24], [-4.35, -2.51, 18.09], [-6.53, -1.26, 18.95], [-4.35, -2.51, 20.73], [-6.53, -1.26, 21.6], [-6.53, -3.77, 23.45], [-4.35, -2.51, 25.29], [-6.53, -1.26, 26.16], [-4.35, -2.51, 27.94], [-6.52, -1.26, 28.8], [-6.51, -3.8, 30.64], [-4.43, -2.57, 32.5], [-6.4, -2.56, 34.24], [-6.53, 1.26, 6.62], [-8.7, 2.51, 7.09], [-8.7, 0.0, 9.02], [-6.53, 1.26, 10.87], [-8.71, 2.51, 11.75], [-6.53, 1.26, 13.53], [-8.71, 2.51, 14.4], [-8.71, 0.0, 16.24], [-6.53, 1.26, 18.09], [-8.71, 2.51, 18.95], [-6.53, 1.26, 20.73], [-8.71, 2.51, 21.6], [-8.71, 0.0, 23.45], [-6.53, 1.26, 25.29], [-8.71, 2.51, 26.16], [-6.53, 1.26, 27.94], [-8.71, 2.52, 28.8], [-8.7, 0.01, 30.56], [-6.59, 1.37, 32.53], [-7.61, 3.34, 34.24], [-2.17, 1.26, 6.62], [-4.35, 2.51, 7.09], [-4.35, 0.0, 9.02], [-2.17, 1.26, 10.87], [-4.35, 2.51, 11.75], [-2.18, 1.26, 13.53], [-4.35, 2.51, 14.4], [-4.35, 0.0, 16.24], [-2.18, 1.26, 18.09], [-4.35, 2.51, 18.95], [-2.18, 1.26, 20.73], [-4.35, 2.51, 21.6], [-4.35, 0.0, 23.45], [-2.18, 1.26, 25.29], [-4.35, 2.51, 26.16], [-2.18, 1.26, 27.94], [-4.33, 2.52, 28.82], [-4.38, 0.02, 30.69], [-2.17, 1.26, 32.6], [-5.5, 0.16, 34.37], [-4.35, 5.02, 6.62], [-6.53, 6.28, 7.09], [-6.53, 3.77, 9.02], [-4.35, 5.02, 10.87], [-6.53, 6.28, 11.75], [-4.35, 5.03, 13.53], [-6.53, 6.28, 14.4], [-6.53, 3.77, 16.24], [-4.35, 5.03, 18.09], [-6.53, 6.28, 18.95], [-4.35, 5.03, 20.73], [-6.53, 6.28, 21.6], [-6.53, 3.77, 23.45], [-4.35, 5.03, 25.29], [-6.53, 6.28, 26.16], [-4.35, 5.03, 27.94], [-6.53, 6.29, 28.77], [-6.51, 3.81, 30.64], [-4.37, 5.13, 32.48], [-6.52, 6.33, 34.12], [-8.7, 5.02, 6.62], [-8.7, -5.03, 7.09], [-10.88, 3.77, 9.02], [-8.7, 5.02, 10.87], [-8.71, -5.03, 11.75], [-8.71, 5.03, 13.53], [-8.71, -5.03, 14.4], [0.0, 0.0, 16.24], [-8.71, 5.03, 18.09], [-8.71, -5.03, 18.95], [-8.71, 5.03, 20.73], [-8.71, -5.03, 21.6], [0.0, 0.0, 23.45], [-8.71, 5.03, 25.29], [-8.71, -5.03, 26.16], [-8.71, 5.03, 27.94], [-8.71, -5.04, 28.81], [-2.18, 11.28, 30.68], [-8.62, 4.99, 32.48], [-1.49, 4.73, 34.36], [-8.7, -2.51, 6.62], [-2.17, 6.28, 7.09], [-2.17, 3.77, 9.02], [-8.7, -2.51, 10.87], [-2.18, 6.28, 11.75], [-8.71, -2.51, 13.53], [-2.18, 6.28, 14.4], [-2.18, 3.77, 16.24], [-8.71, -2.51, 18.09], [-2.18, 6.28, 18.95], [-8.71, -2.51, 20.73], [-2.18, 6.28, 21.6], [-2.18, 3.77, 23.45], [-8.71, -2.51, 25.29], [-2.18, 6.28, 26.16], [-8.71, -2.51, 27.94], [-2.18, 6.28, 28.8], [-2.15, 3.79, 30.69], [-8.57, -2.5, 32.53], [-3.4, 6.84, 34.24], [-2.17, 8.79, 6.62], [-2.17, -1.26, 7.09], [-4.35, 7.54, 9.02], [-2.17, 8.79, 10.87], [-2.18, -1.26, 11.75], [-2.18, 8.8, 13.53], [-2.18, -1.26, 14.4], [-4.35, 7.54, 16.24], [-2.18, 8.8, 18.09], [-2.18, -1.26, 18.95], [-2.18, 8.8, 20.73], [-2.18, -1.26, 21.6], [-4.35, 7.54, 23.45], [-2.18, 8.8, 25.29], [-2.18, -1.26, 26.16], [-2.18, 8.8, 27.94], [-2.19, -1.24, 28.81], [-4.39, 7.55, 30.64], [-2.24, 8.7, 32.53], [-10.42, 2.75, 34.35], [-7.61, 3.18, 47.16], [-6.52, 6.32, 46.9], [-3.27, 2.57, 45.1], [-5.96, 3.5, 45.1], [-3.81, 5.36, 45.1], [-6.53, 6.32, 43.48], [-4.35, 3.81, 42.94], [-7.61, 3.18, 42.47], [-5.44, 5.07, 40.79], [-8.16, 6.01, 40.79], [-4.89, 2.24, 40.79], [-7.55, 3.2, 39.17], [-6.53, 6.32, 38.62], [-4.36, 3.86, 37.89], [-5.48, -3.79, 36.47], [-4.93, 6.72, 36.47], [-7.0, 4.75, 36.46], [-4.19, 2.93, 34.28], [-6.52, -2.47, 47.16], [-5.44, 0.66, 46.9], [-4.36, 8.22, 45.1], [-4.87, -2.16, 45.1], [-2.72, -0.29, 45.1], [-5.44, 0.66, 43.48], [-3.26, -1.85, 42.94], [-6.52, -2.48, 42.47], [-4.35, -0.59, 40.79], [-7.07, 0.35, 40.79], [-5.98, 7.89, 40.79], [-6.55, -2.53, 39.18], [-5.44, 0.67, 38.62], [-3.29, -1.88, 37.91], [-6.5, 1.88, 36.4], [-3.76, 0.86, 36.47], [-6.06, -1.03, 36.61], [-2.59, -1.33, 34.3], [-3.26, 6.95, 47.16], [-2.17, 10.09, 46.9], [-7.62, -1.2, 45.1], [-1.61, 7.27, 45.1], [-8.16, 1.59, 45.1], [-2.17, 10.09, 43.48], [-8.7, 0.04, 42.94], [-3.26, 6.95, 42.47], [-9.79, 1.3, 40.79], [-3.81, 9.78, 40.79], [-9.24, -1.53, 40.79], [-3.3, 7.0, 39.18], [-2.16, 10.09, 38.61], [-8.7, 0.04, 38.04], [-1.0, 0.14, 36.46], [-9.1, 2.87, 36.59], [-2.68, 8.57, 36.4], [-8.71, 0.03, 34.46], [-2.17, 1.3, 47.16], [-1.08, 4.43, 46.9], [-8.71, 4.45, 45.1], [-0.52, 1.61, 45.1], [-7.08, -4.06, 45.1], [-1.08, 4.43, 43.48], [-7.61, -5.62, 42.94], [-2.17, 1.29, 42.47], [-8.7, -4.36, 40.79], [-2.72, 4.12, 40.79], [-10.33, 4.12, 40.79], [-2.17, 1.3, 39.17], [-1.09, 4.44, 38.62], [-7.57, -5.62, 37.9], [-2.24, 5.82, 36.6], [-8.22, -2.78, 36.4], [-1.75, 2.89, 36.47], [-8.42, -5.32, 34.29]], "largest_force_eV_per_A": 0.03}, "notes_on_the_results": {"warnings": ["The joined cell has rearranged, moving an atom of Ag in Ag₂BaS₂ by 2.8 Å, and another search could end elsewhere.", "The crystals have begun to react or mix, and the values include that. These atoms have lost at least half of their shortest bonds to their own crystal, and are bonded to the other: 1 S of Ag₂BaS₂ (from Ag to Sr) and 2 Ag of Ag₂BaS₂ (from S to Pd)."]}, "run_times": ["structure search with the learned potential PET-MAD and D3 (212 atoms): 376 s on 16 vCPUs (Intel Xeon).", "r²SCAN+rVV10 potentials and edges of a bulk crystal in our DFT code (5 atoms): 6 s on 16 vCPUs (AMD EPYC).", "HSE06 band edges of a bulk crystal in our DFT code (5 atoms): 7 s on 16 vCPUs (AMD EPYC).", "r²SCAN+rVV10 relaxation of a slab in our DFT code, 2 runs (140 to 212 atoms): 179 to 905 s each on 16 vCPUs (AMD EPYC, Intel Xeon).", "r²SCAN+rVV10 single point of a slab in our DFT code, 2 runs (140 to 212 atoms): 154 to 1,120 s each on 60 vCPUs (AMD EPYC).", "r²SCAN+rVV10 relaxation of a slab in our DFT code, 3 runs (72 to 212 atoms): 195 to 7,535 s each on 16 vCPUs (AMD EPYC).", "r²SCAN+rVV10 single point of a slab in our DFT code, 2 runs (72 atoms): 380 to 696 s each on 16 vCPUs (AMD EPYC).", "r²SCAN+rVV10 single point of a slab in our DFT code (212 atoms): 3,317 s on 60 vCPUs (Intel Xeon)."]}